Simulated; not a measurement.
{"material": "Pnma YScO₃(110) on P4₂/m La₂Pd₂O₅(110)", "family": "junctions of semiconductors and insulators", "design": {"substrate": "La2Pd2O5", "film": "YScO3", "fit": 1}, "method": "One abrupt interface between two stoichiometric slabs in vacuum, at 0 K, with the film strained to the substrate. Indices are on the axes of each space group's standard setting. Each crystal was relaxed beforehand in r²SCAN+rVV10 in VASP. The learned potential PET-MAD ranked its faces and endings, and with D3 chose the arrangement, and but for magnetic metals and some other magnets set the film's thinning and inner displacements and each slab's far face, which DFT holds as they are. r²SCAN+rVV10 in our DFT code (PAW, 480 eV, dipole correction) relaxed up to 6 Å on each side of the interface, and the same atoms of each slab alone, for up to three pairs of endings. The values are those of the pair with the highest work of separation less the cost of its two cuts, which is the potential's less what the bare slabs gain in DFT. Band edges are those of the unstrained bulk crystals in HSE06, plus any spin–orbit shift from r²SCAN in VASP, lined up by the atoms' potentials in each slab's middle, and followed to the interface along any field there.", "check_against_measurements": {"summary": "The valence offsets were compared with published measurements on 103 pairs, whatever face was measured, and the conduction offsets on 40, many of them derived from measured gaps. They were 0.91 and 0.93 eV off (root mean square). Half of the valence offsets were within 0.38 eV, but 19 missed by over 1 eV, and the worst by 3.9 eV. Sorted afterwards, those with a face that is said to be made neutral by a partly filled plane, or with a warning of a field, did no better than predicting no change, and those with a gap of over 6 eV were about 1.2 eV off. The work and the dipole are unchecked. About a fifth of the library was added after this comparison: most of its magnets, ordered alloys and semimetals, every crystal of over 24 atoms, and those with Pr, Nd or a noble gas.", "properties": {"valence offset": {"bar": "missed, with a mean error in a change of 0.92 eV, against a bar of 0.35 and 1.76 for predicting no change", "least_change_taken_as_resolved": "0.95 eV"}, "conduction offset": {"bar": "missed, with a mean error in a change of 0.70 eV, against a bar of 0.35 and 1.42 for predicting no change", "least_change_taken_as_resolved": "0.95 eV"}}}, "warnings": ["Nothing tests how far the two crystals would react in time, or whether this interface could be grown. Other faces, endings or oxygen contents can give very different values."], "caution": "Some of these results are doubtful; see the notes after them.", "substrate": {"formula": "La2Pd2O5", "space_group": "P4_2/m", "lattice_lengths_A": [6.678, 6.678, 5.611], "face": "(110)", "cells_in_the_ending": 1, "outer_planes_before_relaxing": "LaO₂, Pd at 0.5 Å, LaO₂ at 1.0 Å, Pd at 1.4 Å", "on_the_relaxed_bare_face": "each element's outermost atom lies at a depth of 0.0 Å for O, 0.2 Å for La and 0.4 Å for Pd", "hse06_gap_eV": 2.86, "r2scan_rvv10_gap_without_spin_orbit_coupling_eV": 1.48, "spin_orbit_coupling_included": true, "bare_ionisation_energy_eV": 4.85, "bare_electron_affinity_eV": 1.99}, "film": {"formula": "YScO3", "space_group": "Pnma", "lattice_lengths_A": [5.715, 7.888, 5.417], "face": "(110)", "cells_in_the_ending": 1, "outer_planes_before_relaxing": "O₂, YO at 0.7 Å, Sc₂ at 1.4 Å, YO at 2.1 Å (the cut goes through a plane of YO₃, and leaves it partly filled, with O₂)", "on_the_relaxed_bare_face": "each element's outermost atom lies at a depth of 0.0 Å for O, 0.6 Å for Y and 1.2 Å for Sc", "note": "The lattice lengths are the unstrained crystal's, and the bare levels the strained film's.", "hse06_gap_eV": 6.3, "r2scan_rvv10_gap_without_spin_orbit_coupling_eV": 5.03, "spin_orbit_coupling_included": true, "bare_ionisation_energy_eV": 7.67, "bare_electron_affinity_eV": 1.37}, "fit": "1 cell of YScO₃(110) on 1 of La₂Pd₂O₅(110), with [001] along [001], in 53.0 Å² and 170 atoms; the film is strained by +3.6% and −3.0% in the plane and −0.2% along its normal", "values": {"valence_offset_eV": -2.37, "conduction_offset_eV": 1.08, "work_of_separation_J_per_m2": 1.95, "shortest_distance_across_A": 2.21, "interface_dipole_eV": 0.46, "alignment": "straddling (type I), with the lower conduction edge in La₂Pd₂O₅ and the higher valence edge in La₂Pd₂O₅"}, "standard_errors": {"work_of_separation_J_per_m2": 0.07, "valence_offset_eV": 0.45, "conduction_offset_eV": 0.45, "interface_dipole_eV": 0.61, "shortest_distance_across_A": 0.01}, "definitions": {"valence_offset_eV": "The film's valence edge less the substrate's.", "conduction_offset_eV": "The film's conduction edge less the substrate's.", "work_of_separation_J_per_m2": "The energy to part the interface into two relaxed slabs, with the film still strained.", "shortest_distance_across_A": "The shortest distance between an atom of the substrate and one of the film.", "interface_dipole_eV": "How far joining raises the film's levels against the substrate's, from where a common vacuum level puts them.", "standard_errors": "Rough allowances for tied endings, a field in a slab, charge in r²SCAN's bands or a semimetal's gap on the k-mesh. They aren't statistical, and leave out the method's own error."}, "search": ["the learned potential PET-MAD, with D3's dispersion, relaxed 64 placings of 4 pairs of endings, and has a work of separation of 2.16 J/m² for this one", "La₂Pd₂O₅ ends, before relaxing and in one cell of its face, in LaO₂, Pd at 0.5 Å, LaO₂ at 1.0 Å, Pd at 1.4 Å", "YScO₃ ends, before relaxing and in one cell of its face, in O₂, YO at 0.7 Å, Sc₂ at 1.4 Å, YO at 2.1 Å (the cut goes through a plane of YO₃, and leaves it partly filled, with O₂)"], "other_endings": ["in the same DFT with La₂Pd₂O₅ ending in La, O₂ at 1.1 Å, Pd at 1.6 Å, LaO₂ at 2.1 Å and YScO₃ ending in Y, O₂ at 0.5 Å, O at 0.9 Å, Sc₂ at 1.5 Å (the cut goes through a plane of YO₃, and leaves it partly filled, with O₂), which ranks 0.04 J/m² behind: valence offset −1.46 eV, conduction offset +1.98 eV, dipole +1.67 eV and work of separation 1.81 J/m², with a bare ionisation energy of 2.98 eV for La₂Pd₂O₅, a bare ionisation energy of 6.11 eV for YScO₃ and Sc–O nearest across (its joined cell's furthest atom, of La, moved 0.54 Å)", "in the same DFT with YScO₃ ending in Y, O₂ at 0.5 Å, O at 0.9 Å, Sc₂ at 1.5 Å (the cut goes through a plane of YO₃, and leaves it partly filled, with O₂), which ranks 0.33 J/m² behind: valence offset −1.18 eV, conduction offset +2.27 eV, dipole +0.08 eV and work of separation 1.52 J/m², with a bare ionisation energy of 6.11 eV for YScO₃ and Y–O nearest across (its joined cell's furthest atom, of O, moved 1.20 Å)", "another pair of endings ties with the first, in this ranking or in the potential's alone, so its values could have come first"], "bonding": "shortest distance across 2.21 Å (Y–O, the film's atom first); contacts within 1.17 times their covalent radii and 0.7 Å of both atoms' shortest: Y–O 3.8 per nm² at 2.21–2.28 Å, O–La 7.5 per nm² at 2.38–2.57 Å, Y–Pd 1.9 per nm² at 2.89 Å, Sc–Pd 1.9 per nm² at 3.39 Å", "structure": {"cell_A": [[5.611, 0.0, 0.0], [0.0, 9.444, 0.0], [0.0, 0.0, 56.0]], "symbols": "O O La Pd O O La Pd O O Pd La O O Pd La O O O O La Pd O O La Pd O O Pd La O O Pd La O O O O La Pd O O La Pd O O Pd La O O Pd La O O O O La Pd O O La Pd O O Pd La O O Pd La O O O O La Pd O O La Pd O O Pd La O O Pd La O O O O Y O Sc Sc O Y O O O O Y O Sc Sc O Y O O O O Y O Sc Sc O Y O O O O Y O Sc Sc O Y O O O O Y O Sc Sc O Y O O O O Y O Sc Sc O Y O O O O Y O Sc Sc O Y O O O O Y O Sc Sc O Y O O", "substrate_atoms": 90, "positions_from_the_learned_potential_A": [[1.45, 3.62, 6.88], [4.16, 3.63, 6.88], [5.61, 8.3, 7.03], [2.8, 5.05, 7.27], [4.2, 6.57, 7.65], [1.41, 6.57, 7.65], [2.81, 1.97, 7.9], [0.0, 3.37, 8.21], [4.23, 9.4, 8.41], [1.38, 9.4, 8.4], [5.61, 6.08, 9.05], [2.81, 7.66, 9.36], [1.38, 2.85, 9.66], [4.24, 2.85, 9.66], [2.8, 4.28, 10.04], [0.0, 0.75, 10.33], [4.17, 5.72, 10.47], [1.44, 5.72, 10.47], [1.43, 8.5, 11.44], [4.18, 8.5, 11.45], [5.61, 3.98, 11.59], [2.81, 0.45, 11.97], [4.25, 1.86, 12.36], [1.36, 1.86, 12.36], [2.81, 6.47, 12.58], [0.0, 8.09, 12.87], [4.21, 4.72, 13.32], [1.4, 4.72, 13.32], [0.0, 1.35, 13.77], [2.81, 2.97, 14.06], [1.36, 7.58, 14.29], [4.25, 7.58, 14.29], [2.81, 8.99, 14.67], [0.0, 5.46, 15.07], [4.17, 0.97, 15.18], [1.45, 0.97, 15.18], [1.45, 3.76, 16.18], [4.17, 3.76, 16.18], [0.0, 8.7, 16.3], [2.81, 5.18, 16.69], [4.25, 6.58, 17.08], [1.36, 6.58, 17.08], [2.81, 1.75, 17.3], [0.0, 3.37, 17.59], [4.21, 0.0, 18.04], [1.4, 0.0, 18.04], [0.0, 6.07, 18.5], [2.81, 7.7, 18.78], [1.36, 2.86, 19.01], [4.25, 2.86, 19.01], [2.81, 4.27, 19.39], [0.0, 0.74, 19.79], [4.17, 5.69, 19.91], [1.45, 5.69, 19.91], [1.45, 8.48, 20.9], [4.17, 8.48, 20.9], [0.0, 3.98, 21.02], [2.81, 0.45, 21.42], [4.25, 1.86, 21.8], [1.36, 1.86, 21.8], [2.81, 6.47, 22.03], [0.0, 8.09, 22.31], [4.21, 4.72, 22.77], [1.4, 4.72, 22.77], [0.0, 1.35, 23.22], [2.81, 2.97, 23.51], [1.36, 7.58, 23.73], [4.25, 7.58, 23.73], [2.81, 8.99, 24.12], [0.0, 5.46, 24.52], [4.17, 0.96, 24.6], [1.44, 0.96, 24.62], [1.43, 3.76, 25.65], [4.18, 3.75, 25.64], [5.61, 8.7, 25.75], [2.81, 5.15, 26.15], [4.27, 6.54, 26.56], [1.35, 6.52, 26.55], [2.76, 1.77, 26.74], [5.6, 3.41, 27.08], [4.16, 0.02, 27.4], [1.38, 9.44, 27.52], [0.0, 6.01, 28.0], [2.82, 7.67, 28.22], [1.39, 2.93, 28.5], [4.15, 2.92, 28.4], [2.8, 4.34, 28.95], [5.52, 0.96, 29.12], [4.19, 5.76, 29.43], [1.39, 5.71, 29.52], [1.01, 7.61, 49.12], [3.87, 6.02, 48.56], [2.95, 7.98, 48.51], [4.26, 0.51, 48.4], [2.93, 1.69, 47.6], [0.08, 6.52, 47.86], [1.64, 3.21, 47.35], [3.08, 4.88, 46.82], [2.08, 0.04, 46.91], [4.68, 7.82, 46.58], [1.9, 6.73, 46.57], [5.21, 5.11, 46.33], [5.53, 0.35, 46.51], [4.2, 2.36, 46.2], [0.38, 3.39, 45.6], [2.93, 8.15, 45.42], [2.02, 4.4, 44.85], [0.28, 6.38, 44.6], [1.01, 1.64, 44.72], [4.11, 0.14, 44.41], [1.31, 8.32, 44.22], [3.74, 6.79, 44.08], [3.14, 2.12, 44.08], [4.79, 3.99, 43.81], [3.05, 5.05, 43.2], [0.24, 0.33, 43.2], [1.31, 6.08, 42.61], [2.98, 8.04, 42.3], [2.32, 3.31, 42.31], [4.79, 1.74, 42.05], [1.98, 0.55, 42.03], [5.13, 8.42, 41.78], [0.18, 3.69, 41.78], [4.11, 5.65, 41.47], [0.24, 6.68, 40.89], [3.05, 1.96, 40.89], [1.99, 7.7, 40.31], [0.3, 0.22, 39.99], [0.97, 4.94, 40.0], [4.12, 3.36, 39.74], [1.31, 2.18, 39.72], [3.77, 0.59, 39.47], [3.11, 5.32, 39.47], [4.79, 7.28, 39.16], [3.05, 8.3, 38.58], [0.24, 3.58, 38.58], [1.31, 9.33, 37.99], [2.98, 1.85, 37.68], [2.32, 6.56, 37.69], [4.79, 4.99, 37.43], [1.98, 3.8, 37.41], [5.13, 2.22, 37.16], [0.18, 6.94, 37.16], [4.11, 8.9, 36.85], [0.24, 0.49, 36.27], [3.05, 5.21, 36.27], [1.95, 1.55, 35.67], [0.26, 3.48, 35.46], [0.99, 8.25, 35.29], [4.19, 6.59, 35.08], [1.34, 5.42, 35.12], [3.77, 3.89, 34.81], [3.21, 8.66, 34.83], [4.61, 1.02, 34.59], [2.88, 2.29, 33.87], [0.42, 6.81, 33.94], [0.86, 2.76, 33.53], [3.41, 5.38, 33.13], [2.46, 0.47, 33.02], [4.73, 8.06, 32.79], [2.04, 7.06, 32.7], [5.46, 5.36, 32.4], [0.25, 0.65, 32.77], [5.47, 2.02, 31.22], [0.84, 3.66, 31.69], [2.9, 8.57, 31.61], [2.78, 3.61, 32.18], [0.03, 6.98, 30.75], [1.24, 8.82, 30.6], [4.14, 8.53, 30.09]], "relaxed_positions_A": [[1.45, 3.62, 6.88], [4.16, 3.63, 6.88], [5.61, 8.3, 7.03], [2.8, 5.05, 7.27], [4.2, 6.57, 7.65], [1.41, 6.57, 7.65], [2.81, 1.97, 7.9], [0.0, 3.37, 8.21], [4.23, 9.4, 8.41], [1.38, 9.4, 8.4], [5.61, 6.08, 9.05], [2.81, 7.66, 9.36], [1.38, 2.85, 9.66], [4.24, 2.85, 9.66], [2.8, 4.28, 10.04], [0.0, 0.75, 10.33], [4.17, 5.72, 10.47], [1.44, 5.72, 10.47], [1.43, 8.5, 11.44], [4.18, 8.5, 11.45], [5.61, 3.98, 11.59], [2.81, 0.45, 11.97], [4.25, 1.86, 12.36], [1.36, 1.86, 12.36], [2.81, 6.47, 12.58], [0.0, 8.09, 12.87], [4.21, 4.72, 13.32], [1.4, 4.72, 13.32], [0.0, 1.35, 13.77], [2.81, 2.97, 14.06], [1.36, 7.58, 14.29], [4.25, 7.58, 14.29], [2.81, 8.99, 14.67], [0.0, 5.46, 15.07], [4.17, 0.97, 15.18], [1.45, 0.97, 15.18], [1.45, 3.76, 16.18], [4.17, 3.76, 16.18], [0.0, 8.7, 16.3], [2.81, 5.18, 16.69], [4.25, 6.58, 17.08], [1.36, 6.58, 17.08], [2.81, 1.75, 17.3], [0.0, 3.37, 17.59], [4.21, 0.0, 18.04], [1.4, 0.0, 18.04], [0.0, 6.07, 18.5], [2.81, 7.7, 18.78], [1.36, 2.86, 19.01], [4.25, 2.86, 19.01], [2.81, 4.27, 19.39], [0.0, 0.74, 19.79], [4.17, 5.69, 19.91], [1.45, 5.69, 19.91], [1.45, 8.48, 20.9], [4.17, 8.48, 20.9], [0.0, 3.98, 21.02], [2.81, 0.45, 21.42], [4.25, 1.86, 21.8], [1.36, 1.86, 21.8], [2.81, 6.47, 22.03], [0.0, 8.09, 22.31], [4.21, 4.72, 22.77], [1.4, 4.72, 22.77], [0.0, 1.35, 23.22], [2.81, 2.97, 23.51], [1.36, 7.58, 23.73], [4.25, 7.58, 23.73], [2.81, 8.99, 24.12], [0.0, 5.46, 24.52], [4.16, 0.97, 24.61], [1.44, 0.96, 24.63], [1.44, 3.76, 25.66], [4.17, 3.75, 25.64], [5.61, 8.7, 25.74], [2.81, 5.15, 26.17], [4.27, 6.55, 26.56], [1.35, 6.54, 26.55], [2.75, 1.79, 26.73], [5.6, 3.41, 27.09], [4.16, 0.02, 27.4], [1.38, 9.44, 27.53], [0.0, 6.03, 28.0], [2.83, 7.67, 28.2], [1.38, 2.92, 28.51], [4.15, 2.91, 28.41], [2.8, 4.33, 28.97], [5.52, 0.97, 29.1], [4.18, 5.77, 29.44], [1.39, 5.72, 29.54], [1.01, 7.6, 49.13], [3.87, 6.01, 48.56], [2.95, 7.97, 48.51], [4.26, 0.5, 48.4], [2.93, 1.68, 47.6], [0.08, 6.5, 47.86], [1.64, 3.2, 47.35], [3.08, 4.87, 46.82], [2.08, 0.03, 46.91], [4.69, 7.81, 46.58], [1.9, 6.72, 46.57], [5.22, 5.09, 46.33], [5.53, 0.34, 46.51], [4.2, 2.34, 46.2], [0.38, 3.38, 45.6], [2.93, 8.14, 45.42], [2.02, 4.38, 44.85], [0.28, 6.37, 44.6], [1.01, 1.62, 44.72], [4.11, 0.12, 44.41], [1.32, 8.31, 44.22], [3.74, 6.78, 44.08], [3.14, 2.11, 44.08], [4.79, 3.98, 43.81], [3.05, 5.04, 43.2], [0.24, 0.32, 43.2], [1.31, 6.07, 42.62], [2.99, 8.03, 42.3], [2.33, 3.3, 42.31], [4.79, 1.72, 42.05], [1.98, 0.54, 42.03], [5.13, 8.4, 41.78], [0.18, 3.68, 41.78], [4.11, 5.64, 41.47], [0.24, 6.67, 40.89], [3.05, 1.94, 40.89], [1.99, 7.69, 40.31], [0.31, 0.21, 39.99], [0.97, 4.93, 40.0], [4.12, 3.35, 39.74], [1.31, 2.17, 39.72], [3.77, 0.58, 39.47], [3.11, 5.31, 39.47], [4.79, 7.27, 39.16], [3.05, 8.29, 38.58], [0.24, 3.57, 38.58], [1.31, 9.32, 37.99], [2.99, 1.83, 37.68], [2.33, 6.55, 37.69], [4.79, 4.97, 37.43], [1.98, 3.79, 37.41], [5.13, 2.21, 37.16], [0.18, 6.93, 37.16], [4.11, 8.89, 36.85], [0.24, 0.47, 36.27], [3.05, 5.2, 36.27], [1.94, 1.55, 35.68], [0.27, 3.47, 35.44], [1.0, 8.23, 35.3], [4.2, 6.57, 35.11], [1.33, 5.42, 35.15], [3.77, 3.88, 34.82], [3.23, 8.64, 34.81], [4.63, 1.02, 34.59], [2.88, 2.29, 33.85], [0.43, 6.81, 33.94], [0.88, 2.76, 33.52], [3.42, 5.37, 33.13], [2.47, 0.47, 33.03], [4.72, 8.05, 32.82], [2.07, 7.07, 32.75], [5.48, 5.36, 32.4], [0.26, 0.64, 32.75], [5.46, 2.04, 31.23], [0.84, 3.66, 31.65], [2.89, 8.57, 31.61], [2.79, 3.6, 32.18], [0.01, 6.98, 30.73], [1.2, 8.85, 30.68], [4.12, 8.54, 30.11]], "largest_force_eV_per_A": 0.045}, "notes_on_the_results": {"warnings": ["YScO₃'s bare levels, and so the dipole, are those of its partly filled plane, and may be far from a real surface's. So may the line-up, where the crystals hardly bond.", "The joined cell has rearranged, moving an atom of O in YScO₃ by 1.8 Å, and another search could end elsewhere.", "The crystals have begun to react or mix, and the values include that. These atoms have lost at least half of their shortest bonds to their own crystal, and are bonded to the other: 1 O of YScO₃ (from Sc to La)."]}, "run_times": ["structure search with the learned potential PET-MAD and D3 (170 atoms): 643 s on 16 vCPUs (AMD EPYC).", "r²SCAN+rVV10 potentials and edges of a bulk crystal in our DFT code, 2 runs (18 to 20 atoms): 8 to 13 s each on 16 vCPUs (AMD EPYC).", "HSE06 band edges of a bulk crystal in our DFT code (18 atoms): 20 s on 16 vCPUs (Intel Xeon).", "HSE06 band edges of a bulk crystal in our DFT code (20 atoms): 14 s on 60 vCPUs (AMD EPYC).", "r²SCAN+rVV10 relaxation of a slab in our DFT code, 7 runs (80 to 170 atoms): 66 to 1,212 s each on 16 vCPUs (AMD EPYC, Intel Xeon).", "r²SCAN+rVV10 single point of a slab in our DFT code, 7 runs (80 to 170 atoms): 33 to 203 s each on 16 vCPUs (AMD EPYC, Intel Xeon)."]}